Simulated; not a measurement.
{"formula": "CuZnF5", "space_group": "C2/c", "property": "effective masses", "method": {"name": "r²SCAN without spin–orbit coupling or phonons, as the bare bands' conductivity masses, averaged over each edge's carriers at 300 K", "program": "The DFT code and BoltzTraP2 26.3.1"}, "notes": ["A carrier's mass is the harmonic mean over directions.", "The distance to the next band is the least at one k-point, among the states within 0.1 eV of the edge.", "The masses are averaged over magnetic domains.", "The moments are held in their order, which a real crystal may have lost at 300 K. Another order, even of nearly the same energy, can halve or double a heavy mass.", "The remaining notes are on the crystal's structure and ground state.", "r²SCAN can choose the wrong magnetic order, or give one to a crystal that really has none."], "caution": "Some of these results are doubtful; see the notes after them.", "structure": {"cell": {"a": 8.291, "b": 6.092, "c": 7.221, "beta": 115.63}, "sites": [["Cu", "4a", 0, 0, 0], ["Zn", "4e", 0, 0.4706, 0.25], ["F", "4e", 0, 0.0938, 0.25], ["F", "8f", 0.026, 0.3019, 0.9673], ["F", "8f", 0.2468, 0.0465, 0.6349]], "relaxed_in": "r²SCAN", "starting_structure": "a guess, made by putting other elements into another crystal's structure, and relaxing or resizing it with learned potentials"}, "values": {"electron_mass_mₑ": 3.7, "electron_masses_by_direction_mₑ": {"at 3° from c": 1.7, "at 3° from the normal to the bc plane": 7.9, "along b": 12}, "electron_density_of_states_mass_mₑ": 4.6, "effective_density_of_conduction_states_at_300_K_per_cm3": 2.5e+20, "distance_to_the_next_conduction_band_of_its_spin_eV": 0.03, "hole_mass_mₑ": 2.2, "hole_masses_by_direction_mₑ": {"normal to the bc plane": 0.96, "along b": 4.4, "along c": 12}, "hole_density_of_states_mass_mₑ": 4.7, "effective_density_of_valence_states_at_300_K_per_cm3": 2.6e+20, "distance_to_the_next_valence_band_of_its_spin_eV": 0.25}, "ground_state": {"method": "r²SCAN", "program": "dft", "energy_above_hull_meV_per_atom": 41, "magnetic_order": "antiferromagnetic"}, "notes_on_the_results": {"notes": ["The gap of these bands, 1.02 eV, is well under HSE06's, 3.00, but HSE06 can overstate the gaps of such compounds, so either may be the nearer.", "The magnetic cell is twice as large as the crystal's primitive cell. That folds the bands, so the next band can be the same one, brought from another wavevector.", "The remaining notes are on the crystal's structure and ground state.", "In its magnetic order, a distortion strains the crystal by up to 1.2% and shifts atoms by up to 0.09 Å, which is averaged out in the structure that is given.", "Without a U, the gap in r²SCAN of a compound with moments on an open d shell can be several times too narrow."], "on_the_method": {"known_error": "We have no test on magnets or on bands as narrow as its electrons', whose masses depend strongly on the functional, and whose real carriers often hop as small polarons."}}, "run_times": {"this_property": ["r²SCAN single point with band energies, 8 runs (28 atoms, 120 k-points, spin-polarised): from 42 s (bands at 265 k-points) to 79 s (bands at 151 k-points) on 16 vCPUs, summing to 7.7 min.", "BoltzTraP2, band interpolation and Boltzmann transport (28 atoms, 10 bands, 617 irreducible k-points): 8 s on 4 vCPUs (AMD EPYC).", "Together these used 2.0 vCPU-hours."]}}